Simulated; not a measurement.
{"material": "P-4m2 InGaSb₂(100) [zincblende (110)] on P-4m2 Si₃Ge(112) [diamond structure (110)]", "family": "junctions of semiconductors and insulators", "design": {"substrate": "Si3Ge", "film": "InGaSb2", "fit": 1}, "method": "One abrupt interface between two stoichiometric slabs in vacuum, at 0 K, with the film strained to the substrate. Indices are on the axes of each space group's standard setting. Each crystal was relaxed beforehand in r²SCAN+rVV10 in VASP. The learned potential PET-MAD ranked its faces and endings, and with D3 chose the arrangement, and but for magnetic metals and some other magnets set the film's thinning and inner displacements and each slab's far face, which DFT holds as they are. r²SCAN+rVV10 in our DFT code (PAW, 480 eV, dipole correction) relaxed up to 6 Å on each side of the interface, and the same atoms of each slab alone, for up to three pairs of endings. The values are those of the pair with the highest work of separation less the cost of its two cuts, which is the potential's less what the bare slabs gain in DFT. Band edges are those of the unstrained bulk crystals in HSE06, plus any spin–orbit shift from r²SCAN in VASP, lined up by the atoms' potentials in each slab's middle, and followed to the interface along any field there.", "check_against_measurements": {"summary": "The valence offsets were compared with published measurements on 103 pairs, whatever face was measured, and the conduction offsets on 40, many of them derived from measured gaps. They were 0.91 and 0.93 eV off (root mean square). Half of the valence offsets were within 0.38 eV, but 19 missed by over 1 eV, and the worst by 3.9 eV. Sorted afterwards, those with a face that is said to be made neutral by a partly filled plane, or with a warning of a field, did no better than predicting no change, and those with a gap of over 6 eV were about 1.2 eV off. The work and the dipole are unchecked. About a fifth of the library was added after this comparison: most of its magnets, ordered alloys and semimetals, every crystal of over 24 atoms, and those with Pr, Nd or a noble gas.", "properties": {"valence offset": {"bar": "missed, with a mean error in a change of 0.92 eV, against a bar of 0.35 and 1.76 for predicting no change", "least_change_taken_as_resolved": "0.95 eV"}, "conduction offset": {"bar": "missed, with a mean error in a change of 0.70 eV, against a bar of 0.35 and 1.42 for predicting no change", "least_change_taken_as_resolved": "0.95 eV"}}}, "warnings": ["Under this face, InGaSb₂'s ordered cell has planes with unlike shares of In and Ga, where a random alloy's are alike. So its bare levels and the values belong to this ordering and ending, and needn't be the alloy's.", "Si₃Ge is a small ordered cell, which stands for a crystal whose mixed atoms are usually disordered. Its gap and band edges may differ from a random one's by a few tenths of an eV.", "InGaSb₂ is a small ordered cell, which stands for a crystal whose mixed atoms are usually disordered. Its gap and band edges may differ from a random one's by a few tenths of an eV.", "Nothing tests how far the two crystals would react in time, or whether this interface could be grown. Other faces, endings or oxygen contents can give very different values."], "caution": "Some of these results are doubtful; see the notes after them.", "substrate": {"formula": "Si3Ge", "space_group": "P-4m2", "lattice_lengths_A": [3.868, 3.868, 5.496], "face": "(112)", "cells_in_the_ending": 1, "outer_planes_before_relaxing": "Si₃Ge, Si₃Ge at 2.0 Å", "on_the_relaxed_bare_face": "each element's outermost atom lies at a depth of 0.0 Å for Ge and 0.3 Å for Si", "hse06_gap_eV": 0.82, "r2scan_rvv10_gap_without_spin_orbit_coupling_eV": 0.47, "spin_orbit_coupling_included": true, "bare_ionisation_energy_eV": 5.23, "bare_electron_affinity_eV": 4.41}, "film": {"formula": "InGaSb2", "space_group": "P-4m2", "lattice_lengths_A": [4.445, 4.445, 6.388], "face": "(100)", "cells_in_the_ending": 1, "outer_planes_before_relaxing": "GaSb, InSb at 2.2 Å", "on_the_relaxed_bare_face": "each element's outermost atom lies at a depth of 0.0 Å for Sb, 0.9 Å for Ga and 2.4 Å for In", "note": "The lattice lengths are the unstrained crystal's, and the bare levels the strained film's.", "hse06_gap_eV": 0.11, "r2scan_rvv10_gap_without_spin_orbit_coupling_eV": 0.06, "spin_orbit_coupling_included": true, "bare_ionisation_energy_eV": 4.58, "bare_electron_affinity_eV": 4.47}, "fit": "3 cells of InGaSb₂(100) on 2 of Si₃Ge(112), with [011] along [11-1], in 84.8 Å² and 164 atoms; the film is strained by +0.6% and −1.0% in the plane and +0.4% along its normal", "values": {"valence_offset_eV": 0.15, "conduction_offset_eV": -0.56, "work_of_separation_J_per_m2": 1.48, "shortest_distance_across_A": 2.39, "interface_dipole_eV": -0.5, "alignment": "between types I and II, as the two valence edges are nearly level"}, "standard_errors": {"work_of_separation_J_per_m2": 0.01, "valence_offset_eV": 0.2, "conduction_offset_eV": 0.2, "interface_dipole_eV": 0.21, "shortest_distance_across_A": 0.09}, "definitions": {"valence_offset_eV": "The film's valence edge less the substrate's.", "conduction_offset_eV": "The film's conduction edge less the substrate's.", "work_of_separation_J_per_m2": "The energy to part the interface into two relaxed slabs, with the film still strained.", "shortest_distance_across_A": "The shortest distance between an atom of the substrate and one of the film.", "interface_dipole_eV": "How far joining raises the film's levels against the substrate's, from where a common vacuum level puts them.", "standard_errors": "Rough allowances for tied endings, a field in a slab, charge in r²SCAN's bands or a semimetal's gap on the k-mesh. They aren't statistical, and leave out the method's own error."}, "search": ["the learned potential PET-MAD, with D3's dispersion, relaxed 64 placings of 2 pairs of endings, and has a work of separation of 1.43 J/m² for this one", "Si₃Ge ends, before relaxing and in one cell of its face, in Si₃Ge, Si₃Ge at 2.0 Å", "InGaSb₂ ends, before relaxing and in one cell of its face, in GaSb, InSb at 2.2 Å", "Si₃Ge's indices are on its ordered cell's axes, and its (112) is the (110) face of its parent diamond structure", "InGaSb₂'s indices are on its ordered cell's axes, and its (100) is the (110) face of its parent zincblende", "the far face of Si₃Ge, away from the interface, is capped with hydrogen, which the count of atoms includes"], "other_endings": ["in the same DFT with InGaSb₂ ending in InSb, GaSb at 2.2 Å, which ranks 0.03 J/m² behind: valence offset +0.19 eV, conduction offset −0.52 eV, dipole −0.61 eV and work of separation 1.45 J/m², with a bare ionisation energy of 4.42 eV for InGaSb₂ and In–Ge nearest across (its joined cell's furthest atom, of In, moved 0.98 Å; less sure, for charge in r²SCAN's own bands and states deep in a bare slab's gap)", "another pair of endings ties with the first, in this ranking or in the potential's alone, so its values could have come first"], "bonding": "shortest distance across 2.39 Å (Ga–Si, the film's atom first); contacts within 1.17 times their covalent radii and 0.7 Å of both atoms' shortest: Ga–Si 3.5 per nm² at 2.39–2.44 Å, Sb–Si 3.5 per nm² at 2.54–2.77 Å, Ga–Ge 1.2 per nm² at 2.59 Å, Sb–Ge 1.2 per nm² at 2.61 Å", "structure": {"cell_A": [[0.0, 7.754, 0.0], [-10.941, 0.0, 0.0], [0.0, 0.0, 60.48]], "symbols": "Si Ge Si Si Si Ge Si Si Si Ge Si Si Si Ge Si Si Si Ge Si Si Si Ge Si Si Si Ge Si Si Si Ge Si Si Si Ge Si Si Si Ge Si Si Si Ge Si Si Si Ge Si Si H H H H Si Ge Si Si Si Ge Si Si Si Ge Si Si Si Ge Si Si Si Ge Si Si Si Ge Si Si Si Ge Si Si Si Ge Si Si Si Ge Si Si Si Ge Si Si Si Ge Si Si Si Ge Si Si H H H H In Sb Ga Sb In Sb Ga Sb In Sb Ga Sb In Sb Ga Sb In Sb Ga Sb In Sb Ga Sb In Sb Ga Sb In Sb Ga Sb In Sb Ga Sb In Sb Ga Sb In Sb Ga Sb In Sb Ga Sb In Sb Ga Sb In Sb Ga Sb In Sb Ga Sb", "substrate_atoms": 104, "positions_from_the_learned_potential_A": [[-4.06, 3.8, 9.02], [-2.75, 5.78, 9.04], [-2.75, 1.87, 9.05], [-4.12, 7.72, 9.06], [-1.36, 1.85, 10.94], [-5.46, 3.82, 10.95], [-5.47, 7.69, 10.97], [-1.37, 5.77, 10.97], [-4.1, 7.66, 12.87], [-2.74, 1.87, 12.89], [-2.73, 5.75, 12.9], [-4.1, 3.84, 12.91], [-1.37, 5.72, 14.81], [-5.47, 7.68, 14.83], [-5.47, 3.8, 14.83], [-1.37, 1.89, 14.85], [-4.1, 3.79, 16.75], [-2.74, 5.75, 16.77], [-2.74, 1.88, 16.77], [-4.1, 7.71, 16.79], [-1.37, 1.86, 18.69], [-5.47, 3.82, 18.71], [-5.47, 7.7, 18.71], [-1.37, 5.78, 18.72], [-4.1, 7.69, 20.62], [-2.74, 1.89, 20.64], [-2.74, 5.77, 20.64], [-4.1, 3.85, 20.66], [-1.37, 5.76, 22.56], [-5.47, 7.72, 22.58], [-5.47, 3.84, 22.58], [-1.37, 1.92, 22.6], [-4.1, 3.83, 24.5], [-2.74, 5.79, 24.52], [-2.74, 1.91, 24.52], [-4.1, 7.75, 24.54], [-1.41, 1.9, 26.47], [-5.39, 3.82, 26.5], [-5.43, 7.7, 26.48], [-1.44, 5.84, 26.53], [-4.15, 7.74, 28.48], [-2.68, 1.85, 28.55], [-2.76, 5.78, 28.53], [-4.08, 3.85, 28.55], [-1.19, 5.58, 30.31], [-5.76, 0.27, 30.29], [-5.65, 4.09, 30.33], [-1.15, 1.58, 30.44], [-4.94, 3.8, 7.81], [-1.85, 5.8, 7.8], [-1.89, 1.84, 7.83], [-4.99, 7.72, 7.84], [-9.53, 3.8, 9.02], [-8.22, 5.78, 9.04], [-8.22, 1.87, 9.05], [-9.59, 7.72, 9.06], [-6.83, 1.85, 10.94], [-10.94, 3.82, 10.95], [-0.0, 7.69, 10.97], [-6.84, 5.77, 10.97], [-9.57, 7.66, 12.87], [-8.21, 1.87, 12.89], [-8.2, 5.75, 12.9], [-9.57, 3.84, 12.91], [-6.84, 5.72, 14.81], [0.0, 7.68, 14.83], [0.0, 3.8, 14.83], [-6.84, 1.89, 14.85], [-9.57, 3.79, 16.75], [-8.21, 5.75, 16.77], [-8.21, 1.88, 16.77], [-9.57, 7.71, 16.79], [-6.84, 1.86, 18.69], [0.0, 3.82, 18.71], [0.0, 7.7, 18.71], [-6.84, 5.78, 18.72], [-9.57, 7.69, 20.62], [-8.21, 1.89, 20.64], [-8.21, 5.77, 20.64], [-9.57, 3.85, 20.66], [-6.84, 5.76, 22.56], [0.0, 7.72, 22.58], [0.0, 3.84, 22.58], [-6.84, 1.92, 22.6], [-9.57, 3.83, 24.5], [-8.21, 5.79, 24.52], [-8.21, 1.91, 24.52], [-9.57, 7.75, 24.54], [-6.78, 1.88, 26.39], [-0.08, 3.88, 26.41], [-0.05, 7.73, 26.41], [-6.77, 5.77, 26.45], [-9.5, 7.67, 28.19], [-8.26, 1.94, 28.22], [-8.17, 5.78, 28.31], [-9.6, 3.87, 28.29], [-7.02, 6.01, 30.35], [-10.59, 7.42, 30.24], [-10.88, 3.57, 30.23], [-7.15, 2.29, 30.28], [-10.41, 3.8, 7.81], [-7.32, 5.8, 7.8], [-7.36, 1.84, 7.83], [-10.46, 7.72, 7.84], [-6.27, 6.84, 51.95], [-5.29, 4.34, 52.68], [-5.97, 3.36, 50.3], [-5.0, 0.87, 50.24], [-6.0, 7.21, 48.01], [-5.15, 4.54, 48.01], [-6.0, 3.33, 45.78], [-5.03, 0.84, 45.78], [-6.0, 7.21, 43.55], [-5.15, 4.54, 43.55], [-6.0, 3.33, 41.32], [-5.03, 0.84, 41.32], [-6.0, 7.21, 39.09], [-5.15, 4.54, 39.09], [-6.06, 3.26, 36.96], [-4.97, 0.84, 36.9], [-6.05, 7.28, 34.7], [-5.32, 4.56, 34.77], [-5.17, 3.32, 32.52], [-4.65, 0.76, 32.61], [-9.91, 1.67, 51.95], [-8.94, 6.92, 52.68], [-9.62, 5.94, 50.3], [-8.65, 3.45, 50.24], [-9.65, 2.04, 48.01], [-8.8, 7.12, 48.01], [-9.65, 5.92, 45.78], [-8.67, 3.42, 45.78], [-9.65, 2.04, 43.55], [-8.8, 7.12, 43.55], [-9.65, 5.92, 41.32], [-8.67, 3.42, 41.32], [-9.65, 2.04, 39.09], [-8.8, 7.12, 39.09], [-9.62, 5.92, 36.79], [-8.7, 3.39, 36.78], [-9.65, 2.08, 34.46], [-8.8, 7.14, 34.45], [-8.92, 6.28, 31.9], [-8.99, 3.44, 32.0], [-2.62, 4.25, 51.95], [-1.65, 1.75, 52.68], [-2.33, 0.78, 50.3], [-1.35, 6.04, 50.24], [-2.35, 4.62, 48.01], [-1.51, 1.95, 48.01], [-2.35, 0.75, 45.78], [-1.38, 6.01, 45.78], [-2.35, 4.62, 43.55], [-1.51, 1.95, 43.55], [-2.35, 0.75, 41.32], [-1.38, 6.01, 41.32], [-2.35, 4.62, 39.09], [-1.51, 1.95, 39.09], [-2.31, 0.71, 36.91], [-1.36, 6.0, 36.86], [-2.54, 4.6, 34.72], [-1.48, 2.03, 34.78], [-2.03, 0.77, 32.55], [-1.21, 6.03, 32.8]], "relaxed_positions_A": [[-4.06, 3.8, 9.02], [-2.75, 5.78, 9.04], [-2.75, 1.87, 9.05], [-4.12, 7.72, 9.06], [-1.36, 1.85, 10.94], [-5.46, 3.82, 10.95], [-5.47, 7.69, 10.97], [-1.37, 5.77, 10.97], [-4.1, 7.66, 12.87], [-2.74, 1.87, 12.89], [-2.73, 5.75, 12.9], [-4.1, 3.84, 12.91], [-1.37, 5.72, 14.81], [-5.47, 7.68, 14.83], [-5.47, 3.8, 14.83], [-1.37, 1.89, 14.85], [-4.1, 3.79, 16.75], [-2.74, 5.75, 16.77], [-2.74, 1.88, 16.77], [-4.1, 7.71, 16.79], [-1.37, 1.86, 18.69], [-5.47, 3.82, 18.71], [-5.47, 7.7, 18.71], [-1.37, 5.78, 18.72], [-4.1, 7.69, 20.62], [-2.74, 1.89, 20.64], [-2.74, 5.77, 20.64], [-4.1, 3.85, 20.66], [-1.37, 5.76, 22.56], [-5.47, 7.72, 22.58], [-5.47, 3.84, 22.58], [-1.37, 1.92, 22.6], [-4.1, 3.83, 24.5], [-2.74, 5.79, 24.52], [-2.74, 1.91, 24.52], [-4.1, 7.75, 24.54], [-1.41, 1.9, 26.48], [-5.39, 3.81, 26.5], [-5.44, 7.7, 26.48], [-1.45, 5.84, 26.53], [-4.15, 7.75, 28.48], [-2.66, 1.85, 28.55], [-2.76, 5.79, 28.54], [-4.07, 3.85, 28.54], [-1.18, 5.59, 30.32], [-5.76, 0.27, 30.29], [-5.63, 4.09, 30.32], [-1.15, 1.58, 30.46], [-4.94, 3.8, 7.81], [-1.85, 5.8, 7.8], [-1.89, 1.84, 7.83], [-4.99, 7.72, 7.84], [-9.53, 3.8, 9.02], [-8.22, 5.78, 9.04], [-8.22, 1.87, 9.05], [-9.59, 7.72, 9.06], [-6.83, 1.85, 10.94], [-10.94, 3.82, 10.95], [-0.0, 7.69, 10.97], [-6.84, 5.77, 10.97], [-9.57, 7.66, 12.87], [-8.21, 1.87, 12.89], [-8.2, 5.75, 12.9], [-9.57, 3.84, 12.91], [-6.84, 5.72, 14.81], [0.0, 7.68, 14.83], [0.0, 3.8, 14.83], [-6.84, 1.89, 14.85], [-9.57, 3.79, 16.75], [-8.21, 5.75, 16.77], [-8.21, 1.88, 16.77], [-9.57, 7.71, 16.79], [-6.84, 1.86, 18.69], [0.0, 3.82, 18.71], [0.0, 7.7, 18.71], [-6.84, 5.78, 18.72], [-9.57, 7.69, 20.62], [-8.21, 1.89, 20.64], [-8.21, 5.77, 20.64], [-9.57, 3.85, 20.66], [-6.84, 5.76, 22.56], [0.0, 7.72, 22.58], [0.0, 3.84, 22.58], [-6.84, 1.92, 22.6], [-9.57, 3.83, 24.5], [-8.21, 5.79, 24.52], [-8.21, 1.91, 24.52], [-9.57, 7.75, 24.54], [-6.78, 1.88, 26.4], [-0.08, 3.89, 26.41], [-0.05, 7.74, 26.42], [-6.78, 5.76, 26.45], [-9.52, 7.68, 28.22], [-8.27, 1.95, 28.22], [-8.17, 5.78, 28.32], [-9.61, 3.87, 28.3], [-7.01, 6.01, 30.37], [-10.58, 7.43, 30.28], [-10.88, 3.58, 30.25], [-7.14, 2.29, 30.25], [-10.41, 3.8, 7.81], [-7.32, 5.8, 7.8], [-7.36, 1.84, 7.83], [-10.46, 7.72, 7.84], [-6.27, 6.84, 51.96], [-5.3, 4.34, 52.69], [-5.98, 3.36, 50.3], [-5.01, 0.87, 50.25], [-6.01, 7.21, 48.02], [-5.16, 4.54, 48.02], [-6.01, 3.33, 45.79], [-5.03, 0.84, 45.79], [-6.01, 7.21, 43.56], [-5.16, 4.54, 43.56], [-6.01, 3.33, 41.33], [-5.03, 0.84, 41.33], [-6.01, 7.21, 39.1], [-5.16, 4.54, 39.1], [-6.06, 3.25, 36.97], [-4.97, 0.83, 36.9], [-6.07, 7.28, 34.71], [-5.34, 4.56, 34.8], [-5.15, 3.32, 32.53], [-4.67, 0.74, 32.62], [-9.92, 1.67, 51.96], [-8.95, 6.92, 52.69], [-9.63, 5.94, 50.3], [-8.65, 3.45, 50.25], [-9.65, 2.04, 48.02], [-8.81, 7.12, 48.02], [-9.65, 5.91, 45.79], [-8.68, 3.42, 45.79], [-9.65, 2.04, 43.56], [-8.81, 7.12, 43.56], [-9.65, 5.91, 41.33], [-8.68, 3.42, 41.33], [-9.65, 2.04, 39.1], [-8.81, 7.12, 39.1], [-9.62, 5.92, 36.79], [-8.71, 3.38, 36.79], [-9.64, 2.08, 34.45], [-8.82, 7.13, 34.46], [-8.9, 6.3, 31.89], [-8.95, 3.43, 32.01], [-2.63, 4.25, 51.96], [-1.65, 1.75, 52.69], [-2.33, 0.77, 50.3], [-1.36, 6.04, 50.25], [-2.36, 4.62, 48.02], [-1.51, 1.95, 48.02], [-2.36, 0.74, 45.79], [-1.39, 6.01, 45.79], [-2.36, 4.62, 43.56], [-1.51, 1.95, 43.56], [-2.36, 0.74, 41.33], [-1.39, 6.01, 41.33], [-2.36, 4.62, 39.1], [-1.51, 1.95, 39.1], [-2.3, 0.72, 36.9], [-1.37, 5.99, 36.87], [-2.57, 4.63, 34.73], [-1.48, 2.06, 34.8], [-2.05, 0.79, 32.58], [-1.22, 6.05, 32.82]], "largest_force_eV_per_A": 0.029}, "notes_on_the_results": {"warnings": ["Alone, the slab of Si₃Ge has states deep in its gap, as a face that isn't fully reconstructed does. Its bare levels, the dipole and the work may therefore be far from a real surface's, and so may the line-up where the crystals hardly bond.", "r²SCAN inverts InGaSb₂'s bands, at least with spin–orbit coupling, so its shifts are those of its p and s levels at Γ, which were told apart once beforehand. Its edges are less sure for that.", "In r²SCAN's narrower gaps the two crystals' bands overlap, so charge that passes between them may make the offsets too small."]}, "run_times": ["structure search with the learned potential PET-MAD and D3 (164 atoms): 271 s on 16 vCPUs (Intel Xeon).", "r²SCAN+rVV10 potentials and edges of a bulk crystal in our DFT code, 2 runs (4 atoms): 4 s each on 16 vCPUs (AMD EPYC).", "HSE06 band edges of a bulk crystal in our DFT code, 2 runs (4 atoms): 6 to 7 s each on 16 vCPUs (AMD EPYC).", "r²SCAN+rVV10 relaxation of a slab in our DFT code, 5 runs (60 to 164 atoms): 77 to 441 s each on 16 vCPUs (Intel Xeon).", "r²SCAN+rVV10 single point of a slab in our DFT code, 5 runs (60 to 164 atoms): 74 to 466 s each on 16 vCPUs (Intel Xeon)."]}